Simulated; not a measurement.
{"property": "local vibrational modes of a defect", "host": "zinc-blende GaAs", "formula": "GaAs", "defect": "an interstitial Li", "symbol": "Li_i", "charge": "+1", "space_group_of_the_host": "F-43m", "series": ["Local modes of an interstitial atom in zinc-blende GaAs", "Local modes of Li_i in zinc-blende GaAs, by charge", "Local modes of Li_i(+1) across hosts"], "method": "Every value is calculated by DFT, and not measured, in the plane-wave PAW program VASP 6.6.1, and is in the meta-GGA r²SCAN unless it's under another method's name. The cell has 64 sites, on the lattice of r²SCAN in our DFT code, with a shifted 2×2×2 k-mesh, a cutoff of 500 eV and the PAW files As_GW, Ga_d_GW and Li_sv_GW. Its charge has a uniform background, and its forces no correction for that. Each run began with a rough one in PBEsol, from neutral atoms, whose mismatch in charge can set off a BRMIX warning there. The form and spin that it starts from were the lowest at this charge in HSE06, in a search of many sites, shapes and spins in our DFT code, on an earlier build, in which this charge is stable for some Fermi levels. That leaves out states whose carrier spreads into the host's bands. Such a search misses a lower form in about 4% of cases. r²SCAN relaxed that start, and moved the light atom (Li#1) by ±0.02 Å along three axes. The other force constants began as the perfect supercell's in r²SCAN, with guessed springs for new bonds. Those that a local mode needs were then calculated, by further moves along it, until at least 95% of it lay along calculated moves. That analysis is by our own code. To compare methods, r²SCAN, the screened hybrid HSE06 and the GGAs PBEsol and RPBE were each set to relax the defect in a cell of 64 sites with one k-point, and to move it there along the highest of those modes, up to three (only the highest of a degenerate set), allowing for a small change in their shape. All keep that one lattice. Each method's own would change its values. There is no dispersion term, spin–orbit coupling, temperature or zero-point expansion of the lattice.", "lab_check": "For modes of heavier atoms, r²SCAN passed a check against 45 measured lines in semiconductors, with none in an oxide. It found no mode for one. Its harmonic values of the rest were 2.0% off on average and 9% at worst, and its changes between defects in one host were 8% off, with the right sign in 269 of the 270 that were over 3%. HSE06 was about 2% off, and PBEsol and RPBE 3 to 4% too low. Over both H and heavier atoms, 45 isotope shifts were 4.6% off. Most of the measured lines were read in abstracts, reviews and tables, and no mode in a gap of the host's bands was among them.", "known_error": "No larger cell was tried in this host. In silicon, a cell of this size with this k-mesh mostly gave wavenumbers up to 3% lower than one of 216 sites, and another structure for H beside Pt or Ag. Harder PAW files at 950 eV changed 115 defects' modes by 0.5% on average and 7% at most. Moving every atom changed three defects' by at most 0.2%. A mode near a band's edge can count as local in one cell and not in another, and one can be missed if it's weakly localised, above all in a gap, or if it lies mostly on a displaced neighbour. Under 1,000 cm⁻¹ HSE06's values, which come from its forces, are now and then rough. ", "definitions": "A local mode here lies outside the perfect crystal's phonon bands (over 1% above their top, or in a gap and 2.5% clear of them), and has at least 30% of its kinetic energy on the light atoms and their neighbours. The defect's other atoms may have modes of their own, which are given apart, and only where they were calculated and lie over 2% above the bands. The point group is that of the atoms within about 3 Å of the defect, to 0.05 Å. Modes that it makes degenerate are given as one, at their mean, since the cell's shape and its k-points can split them, and can lower the point group too. Wavenumbers are harmonic unless they're called anharmonic, and are for each element's commonest isotope. Whether a mode shows in infrared absorption or Raman scattering isn't calculated. A light atom's force constants and own wavenumbers are with every other atom held, along its three principal axes, and aren't lines of a spectrum. Its quartiles are those of the wavenumbers among which its kinetic energy along that axis is shared once all atoms move. Inside the host's bands these are rough, since they rest mostly on the perfect crystal's force constants, and are no sharp lines. A small v is a vacancy.", "structure_in_r²SCAN": {"shape": "One Li lies between the sites, with 4 As at 2.50 Å and 6 Ga at 2.88 to 2.89 Å.", "point_group": "Td", "atoms_Å": {"Li#1": "0.000 0.000 0.000", "As#2": "1.446 1.443 -1.440", "As#3": "-1.442 -1.446 -1.440", "As#4": "-1.440 1.443 1.446", "As#5": "1.445 -1.444 1.446", "Ga#6": "0.002 -0.002 -2.884", "Ga#7": "-2.885 -0.001 0.004", "Ga#8": "0.004 2.888 0.004", "Ga#9": "0.002 -2.889 0.004", "Ga#10": "2.889 0.000 0.004", "Ga#11": "0.003 -0.001 2.891"}, "largest_force_left_eV/Å": 0.009}, "electrons_in_r²SCAN": {"net_spin_μB": 0, "least_gap_within_one_spin_at_the_k_point_eV": 1.7, "energies_of_other_net_spins_above_it_unrelaxed_with_64_sites_and_one_k_point_eV": {"2 μB": 1.63}}, "top_of_the_host's_phonon_bands_in_r²SCAN": "285 cm⁻¹, from the force constants of a perfect cell of 216 sites. Those lack the long-range field of the longest longitudinal optical waves, which may lie higher, or in a gap. Without that field a gap among the optical bands can also close, and a mode in it then isn't listed.", "local_modes": [{"r²SCAN_wavenumber_cm⁻¹": 377, "degeneracy": 3, "split_in_this_cell_into_cm⁻¹": [379, 378, 375], "lies": "32% above the host's phonon bands", "shares_of_its_kinetic_energy": {"Li#1": 0.86, "As#2": 0.02, "As#3": 0.02, "As#4": 0.02, "As#5": 0.02}, "isotopes_in_r²SCAN": [{"change": "⁶Li in place of ⁷Li at Li#1", "wavenumber_cm⁻¹": 404, "shift_cm⁻¹": 26.5}], "by_method_with_64_sites_and_one_k_point_cm⁻¹": {"r²SCAN": 376, "HSE06": 380, "PBEsol": 381, "RPBE": 389}, "methods'_range_as_%_of_their_mean": 3.3}], "light_atoms_in_r²SCAN": [{"atom": "Li#1", "neighbours_Å": {"As#3": 2.499, "As#2": 2.499, "As#4": 2.5, "As#5": 2.503, "Ga#6": 2.884, "Ga#7": 2.885, "Ga#8": 2.888, "Ga#9": 2.889, "Ga#10": 2.889, "Ga#11": 2.891}, "principal_axes": [{"axis": "0.64 0.69 0.33", "force_constant_eV/Å²": 3.37, "own_wavenumber_cm⁻¹": 361, "quartiles_cm⁻¹": [380, 380, 380]}, {"axis": "0.32 0.15 -0.94", "force_constant_eV/Å²": 3.33, "own_wavenumber_cm⁻¹": 359, "quartiles_cm⁻¹": [380, 380, 380]}, {"axis": "0.70 -0.70 0.12", "force_constant_eV/Å²": 3.28, "own_wavenumber_cm⁻¹": 357, "quartiles_cm⁻¹": [380, 380, 380]}]}], "bonds_by_method_with_64_sites_and_one_k_point_Å": {"mean from Li#1 to As#3, As#2, As#4 and As#5": {"r²SCAN": 2.5, "HSE06": 2.498, "PBEsol": 2.506, "RPBE": 2.507}}, "host_crystal": {"primitive_cell_Å": ["2.8340 -2.8341 0.0000", "-2.8340 0.0000 -2.8340", "2.8340 2.8341 0.0000"], "supercell_matrices": {"64 sites": [[2, 4, 2], [2, 0, 2], [2, 0, -2]]}}, "run_times": ["r²SCAN relaxation, force constants and local modes, in VASP, in the small cell, on a 2×2×2 k-mesh (65 atoms): 4,040 s on 32 vCPUs (AMD EPYC).", "r²SCAN relaxation and displacements, in VASP, in the small cell (65 atoms): 850 s on 16 vCPUs (AMD EPYC).", "HSE06 relaxation and displacements, in VASP, in the small cell (65 atoms): 2,562 s on 32 vCPUs (Intel Xeon).", "PBEsol relaxation and displacements, in VASP, in the small cell (65 atoms): 440 s on 16 vCPUs (AMD EPYC).", "RPBE relaxation and displacements, in VASP, in the small cell (65 atoms): 346 s on 16 vCPUs (AMD EPYC).", "r²SCAN single point at another spin, in VASP, in the small cell (65 atoms): 97 s on 32 vCPUs (Intel Xeon)."]}